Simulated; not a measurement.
{"material": "amorphous Si₃₉Al₃₂Sc₂₁La₈ oxynitride with 11% N", "family": "silicate, aluminate and oxynitride glasses", "design": {"Al": 32, "Mg": 0, "Sr": 0, "La": 8, "Y": 0, "Sc": 21, "Ta": 0, "Ti": 0, "nitrogen": 11}, "nominal_atomic_percent": {"Si": 14.96, "Al": 12.28, "Sc": 8.06, "La": 3.07, "O": 54.86, "N": 6.78}, "method": "One small cell of this glass, which a learned potential quenched from the melt. r²SCAN in the DFT code relaxed the atoms without spin, in a cell whose volume the potential had set, and HSE06 was run on the result. A gap lies between a cell's highest filled and lowest empty levels at Γ, so tail and defect states count. The formation energy is from the elements' crystals and O₂ and N₂ molecules, with no correction. The quench is many orders of magnitude faster than any real melt's, and the glass has no hydrogen or pores, so a deposited film may be denser or lighter. This composition may crystallise, unmix or lose nitrogen when it is really melted.", "check_against_measurements": "None of these values has been checked against measurements.", "atoms_in_the_cell": {"Al": 10, "La": 2, "N": 5, "O": 45, "Sc": 7, "Si": 12}, "shows_crystalline_order": false, "formation_energy_ev_per_atom": -2.991, "r2scan_gap_ev": 3.143, "hse06_gap_ev": 4.367, "relaxation": {"converged": true, "steps": 7, "energy_change_ev": -0.126, "largest_force_left_ev_per_angstrom": 0.044}, "structure_from_the_learned_potential": {"cubic_cell_side_angstrom": 10.112, "positions_angstrom": {"Al": [[9.099, 3.955, 6.193], [0.563, 7.087, 5.353], [0.939, 2.64, 4.233], [8.372, 1.189, 4.556], [2.053, 4.869, 6.467], [7.39, 6.63, 6.08], [9.224, 9.114, 5.836], [8.485, 1.441, 7.891], [5.605, 0.85, 9.463], [4.777, 3.171, 1.224]], "La": [[0.76, 5.581, 2.01], [5.218, 0.421, 3.21]], "N": [[9.038, 7.387, 6.19], [2.056, 3.927, 4.824], [4.589, 1.077, 7.906], [0.622, 8.841, 9.382], [0.383, 0.967, 0.997]], "O": [[6.665, 1.545, 4.607], [7.113, 1.636, 8.998], [2.2, 6.527, 5.809], [0.345, 4.733, 6.969], [5.616, 3.45, 7.131], [4.314, 8.643, 1.585], [7.786, 5.296, 9.123], [6.389, 7.194, 4.689], [7.11, 3.679, 3.163], [4.227, 2.394, 5.305], [8.741, 9.475, 4.129], [9.36, 8.138, 1.556], [6.696, 8.689, 2.175], [8.872, 1.459, 2.837], [2.614, 5.518, 8.211], [5.963, 6.863, 0.18], [9.474, 2.636, 5.09], [3.595, 9.284, 4.628], [8.473, 3.229, 7.683], [1.337, 3.847, 9.76], [6.295, 4.01, 0.794], [5.876, 9.323, 9.74], [8.145, 7.898, 9.284], [1.853, 8.741, 2.483], [4.634, 4.871, 4.812], [8.831, 3.448, 0.935], [7.715, 4.884, 5.7], [8.514, 0.518, 6.38], [6.392, 6.77, 7.545], [0.105, 6.345, 9.831], [5.154, 1.474, 0.988], [8.188, 5.765, 1.99], [3.408, 6.692, 3.156], [10.027, 1.264, 8.537], [4.046, 3.156, 2.834], [3.29, 8.633, 8.002], [2.366, 0.705, 9.227], [0.926, 8.903, 5.396], [2.391, 0.579, 6.553], [10.081, 6.666, 3.761], [1.485, 0.931, 4.104], [2.947, 3.293, 7.479], [2.553, 6.844, 0.743], [4.023, 3.766, 9.868], [0.64, 3.217, 2.577]], "Sc": [[6.313, 3.589, 4.965], [9.747, 4.53, 8.934], [0.162, 9.733, 2.562], [6.685, 3.635, 8.812], [4.226, 6.955, 4.879], [8.044, 7.475, 3.225], [2.098, 7.405, 8.972]], "Si": [[2.729, 4.063, 8.986], [4.328, 2.454, 6.983], [7.577, 4.301, 1.78], [5.784, 8.343, 0.867], [9.564, 7.874, 10.06], [0.787, 0.414, 9.574], [3.615, 3.673, 4.332], [7.022, 6.756, 9.023], [2.186, 9.945, 5.13], [3.013, 7.757, 2.01], [3.173, 0.119, 7.936], [9.741, 2.251, 1.708]]}}, "structure_relaxed_by_dft": {"cubic_cell_side_angstrom": 10.112, "positions_angstrom": {"Al": [[9.105, 3.94, 6.189], [0.554, 7.087, 5.376], [0.946, 2.614, 4.231], [8.366, 1.16, 4.556], [2.063, 4.875, 6.451], [7.395, 6.629, 6.095], [9.204, 9.11, 5.857], [8.482, 1.434, 7.895], [5.625, 0.863, 9.472], [4.767, 3.182, 1.213]], "La": [[0.745, 5.59, 2.062], [5.18, 0.454, 3.237]], "N": [[9.038, 7.384, 6.229], [2.047, 3.923, 4.81], [4.59, 1.082, 7.925], [0.668, 8.819, 9.425], [0.356, 0.967, 0.989]], "O": [[6.662, 1.557, 4.605], [7.108, 1.676, 8.994], [2.212, 6.527, 5.778], [0.34, 4.757, 6.942], [5.627, 3.445, 7.11], [4.282, 8.689, 1.477], [7.797, 5.325, 9.076], [6.391, 7.177, 4.697], [7.039, 3.701, 3.135], [4.243, 2.384, 5.286], [8.739, 9.457, 4.142], [9.351, 8.139, 1.567], [6.635, 8.669, 2.202], [8.898, 1.438, 2.858], [2.602, 5.495, 8.187], [5.97, 6.888, 0.159], [9.483, 2.623, 5.094], [3.589, 9.215, 4.67], [8.511, 3.228, 7.7], [1.312, 3.801, 9.693], [6.281, 4.034, 0.749], [5.968, 9.347, 9.739], [8.17, 7.908, 9.281], [1.85, 8.723, 2.484], [4.616, 4.873, 4.833], [8.806, 3.452, 0.963], [7.715, 4.871, 5.705], [8.48, 0.516, 6.374], [6.384, 6.808, 7.541], [0.103, 6.33, 9.863], [5.157, 1.487, 0.993], [8.154, 5.777, 2.005], [3.493, 6.738, 3.126], [10.028, 1.165, 8.492], [4.041, 3.173, 2.834], [3.324, 8.646, 8.098], [2.367, 0.744, 9.242], [0.911, 8.898, 5.415], [2.4, 0.539, 6.577], [10.047, 6.642, 3.796], [1.536, 0.923, 4.125], [2.96, 3.28, 7.444], [2.552, 6.813, 0.765], [3.986, 3.751, 9.867], [0.64, 3.208, 2.582]], "Sc": [[6.316, 3.611, 4.943], [9.766, 4.583, 8.917], [0.154, 9.723, 2.551], [6.699, 3.663, 8.777], [4.232, 6.996, 4.868], [8.018, 7.482, 3.221], [2.134, 7.385, 8.992]], "Si": [[2.718, 4.04, 8.951], [4.349, 2.438, 6.971], [7.546, 4.311, 1.762], [5.781, 8.361, 0.846], [9.578, 7.867, 10.072], [0.803, 0.399, 9.581], [3.61, 3.674, 4.335], [7.033, 6.789, 9.01], [2.185, 9.913, 5.154], [3.027, 7.782, 1.977], [3.175, 0.128, 7.973], [9.724, 2.253, 1.717]]}}, "run_times": ["a learned potential's quench at 7 K/ps in LAMMPS, 4 melts to a run, 4 runs (399 to 401 atoms): 5,808 to 5,975 s each on 4 vCPUs (AMD EPYC).", "a learned potential's quench of 6 small cells in LAMMPS (81 atoms): 342 s on 4 vCPUs (AMD EPYC).", "r²SCAN relaxation, 6 runs (81 to 83 atoms): 31 to 103 s each on 16 vCPUs (AMD EPYC, Intel Xeon).", "r²SCAN single point, 6 runs (81 to 83 atoms): 6 to 10 s each on 16 vCPUs (AMD EPYC).", "HSE06 single point, 6 runs (81 to 83 atoms): 14 to 35 s each on 16 vCPUs (AMD EPYC, Intel Xeon)."]}